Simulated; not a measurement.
{"material": "P6₃/mmc Nb₂GaC(10-10) on C2/m SrBi₂O₄(100)", "family": "metals on semiconductors and insulators", "design": {"substrate": "SrBi2O4", "film": "Nb2GaC", "fit": 1}, "method": "One abrupt interface between two stoichiometric slabs in vacuum, at 0 K, with the film strained to the substrate. Each crystal was relaxed beforehand in r²SCAN+rVV10 in VASP. The learned potential PET-MAD ranked its faces and endings, and with D3 chose the arrangement, and but for a ferromagnet set the film's thinning and inner displacements and each slab's far face, which DFT holds as they are. r²SCAN+rVV10 in our DFT code (PAW, 480 eV, dipole correction) relaxed up to 6 Å on each side of the interface, and the same atoms of each slab alone, for up to three pairs of endings. The values are those of the pair with the highest work of separation less what its two cuts cost in the potential. Band edges are those of the unstrained bulk crystals in HSE06, plus any spin–orbit shift from r²SCAN in VASP, lined up by the atoms' potentials in each slab's middle, and followed to the interface along any field there.", "check_against_measurements": {"summary": "The barriers were compared with published measurements on 249 pairs, whatever face was measured and with a pair's two barriers related by its measured gap, and were 0.45 eV off for electrons and 0.53 for holes (root mean square), with the largest misses on wide gaps. Their differences between two substrates under one metal beat predicting none, though for electrons only narrowly without the gaps of over 5 eV, but those between two metals on one substrate didn't: they were 0.44 eV off against 0.38, though 70% of those measured at 0.2 eV or more had the right sign. The works were compared with those of 62 pairs, mostly from liquid drops on ceramics or glass and then raised by 28% (the median by which the solid metals' calculated surface energies exceed their liquids' measured surface tensions), and were 0.76 J/m² too high on average, most of all on nitrides, SiC and diamond, and their differences were worse than predicting none (1.04 against 0.54 J/m²). The dipole is unchecked. Where two metals' barriers were calculated to differ by 0.65 eV or more, the measured difference was typically a third of that, so a ranking of metals is the calculation's, and may not hold in real contacts. The 25 electron barriers that were calculated at 0.6 eV or less, with 1.5 eV or more for holes, were 0.5 eV too low on average. About a fifth of the library was added after this comparison: most of its magnets, ordered alloys and semimetals, every crystal of over 24 atoms, and those with Pr, Nd or a noble gas. Eleven electron barriers with those metals, seven of them Cr's, were then 0.77 eV off, or 0.43 without Cr on BN, which was 2.2 eV too low. Three more were stopped unfinished.", "properties": {"electron barrier": {"bar": "missed, with an error in a change of substrate of 0.63 eV, against a bar of 0.40 and 1.31 for predicting no change", "least_change_taken_as_resolved": "0.65 eV"}, "hole barrier": {"bar": "missed, with an error in a change of substrate of 0.80 eV, against a bar of 0.40 and 1.71 for predicting no change", "least_change_taken_as_resolved": "0.8 eV"}}, "failed": {"a barrier's change between two metals on one substrate": "an error of 0.44 eV, against a bar of 0.40 and 0.38 for predicting no change", "work of separation": "an error in a change of 1.04 J/m², against a bar of 0.45 and 0.54 for predicting no change"}}, "known_limit": "Against measurements of liquid metals on crystals with a gap, this method's works of separation did worse than predicting no change. They are those of ideal, clean faces, and can be many times the measured ones, above all on diamond, SiC and nitrides. Our DFT code often warns that a k-mesh, which is shifted off Γ, lacks the crystal's symmetry. For 107 bulk crystals with that warning, the HSE06 gaps were within 0.1 eV of VASP's. Its effect on the slabs is untested.", "warnings": ["Nothing tests whether the two crystals would react, or whether this interface could be grown. Other faces, endings or oxygen contents can give very different values."], "caution": "Some of these results are doubtful; see the notes after them.", "substrate": {"formula": "SrBi2O4", "space_group": "C2/m", "lattice_lengths_A": [19.207, 4.337, 6.036], "face": "(100)", "cells_in_the_ending": 1, "outer_planes_before_relaxing": "BiO₂, Bi at 0.4 Å, O at 1.9 Å, O at 2.5 Å", "hse06_gap_eV": 3.53, "spin_orbit_coupling_included": true, "bare_ionisation_energy_eV": 5.39, "bare_electron_affinity_eV": 1.86}, "film": {"formula": "Nb2GaC", "space_group": "P6_3/mmc", "lattice_lengths_A": [3.126, 3.126, 13.54], "face": "(10-10)", "cells_in_the_ending": 1, "outer_planes_before_relaxing": "Ga, Nb₂ at 0.9 Å, C₂ at 1.8 Å, Nb₂Ga at 2.7 Å", "bare_work_function_eV": 4.2}, "fit": "2 cells of Nb₂GaC(10-10) on 3 of SrBi₂O₄(100), with [1-210] along [001], in 78.5 Å² and 164 atoms; the film is strained by −3.5% and −3.9% in the plane and +3.5% along its normal", "values": {"electron_barrier_eV": 0.28, "hole_barrier_eV": 3.26, "work_of_separation_J_per_m2": 0.81, "shortest_distance_across_A": 1.86, "interface_dipole_eV": 2.07}, "standard_errors": {}, "definitions": {"electron_barrier_eV": "The substrate's conduction edge less the Fermi level.", "hole_barrier_eV": "The Fermi level less the substrate's valence edge.", "work_of_separation_J_per_m2": "The energy to part the interface into two relaxed slabs, with the film still strained.", "shortest_distance_across_A": "The shortest distance between an atom of the substrate and one of the film.", "interface_dipole_eV": "How far joining raises the film's levels against the substrate's, from where a common vacuum level puts them."}, "search": ["the learned potential PET-MAD, with D3's dispersion, relaxed 32 placings, and has a work of separation of 0.85 J/m² for this one", "SrBi₂O₄ ends, before relaxing and in one cell of its face, in BiO₂, Bi at 0.4 Å, O at 1.9 Å, O at 2.5 Å", "Nb₂GaC ends, before relaxing and in one cell of its face, in Ga, Nb₂ at 0.9 Å, C₂ at 1.8 Å, Nb₂Ga at 2.7 Å"], "other_endings": [], "bonding": "shortest distance across 1.86 Å (Nb–O, the film's atom first); contacts within 1.17 times their covalent radii and 0.7 Å of both atoms' shortest: Nb–O 2.5 per nm² at 1.86 Å, Ga–O 1.3 per nm² at 1.98 Å, Nb–Bi 2.5 per nm² at 3.11 Å, Ga–Bi 1.3 per nm² at 3.16 Å", "structure": {"cell_A": [[0.0, 6.036, 0.0], [-13.012, 0.0, 0.0], [0.0, 0.0, 46.08]], "symbols": "Bi O O Bi O O Sr Sr O O Bi O O Bi Bi O O Bi O O Sr Sr O O Bi O O Bi Bi O O Bi O O Sr Sr O O Bi O O Bi Bi O O Bi O O Sr Sr O O Bi O O Bi Bi O O Bi O O Sr Sr O O Bi O O Bi Bi O O Bi O O Sr Sr O O Bi O O Bi Ga Nb Nb C C Nb Nb Ga Nb Nb Ga C C Nb Nb Ga Nb Nb Ga C C Nb Nb Ga Nb Nb Ga C C Nb Nb Ga Nb Nb Ga C C Nb Nb Ga Ga Nb Nb C C Nb Nb Ga Nb Nb Ga C C Nb Nb Ga Nb Nb Ga C C Nb Nb Ga Nb Nb Ga C C Nb Nb Ga Nb Nb Ga C C Nb Nb Ga", "substrate_atoms": 84, "positions_from_the_learned_potential_A": [[-6.51, 3.1, 6.75], [-8.67, 3.73, 7.05], [-6.5, 5.21, 7.1], [-8.68, 5.89, 7.18], [-6.5, 2.38, 8.65], [-4.34, 5.84, 9.19], [-8.67, 3.43, 9.81], [-6.5, 0.56, 10.33], [-6.51, 4.19, 10.96], [-8.67, 1.6, 11.5], [-6.51, 4.11, 12.98], [-8.67, 4.8, 13.12], [-6.51, 0.24, 13.13], [-4.34, 0.89, 13.42], [-8.67, 3.79, 16.3], [-6.51, 4.43, 16.59], [-8.67, 5.92, 16.6], [-6.51, 0.56, 16.74], [-4.34, 3.08, 18.22], [-6.5, 0.49, 18.77], [-6.52, 4.08, 19.28], [-8.68, 1.22, 19.85], [-8.68, 4.84, 20.46], [-6.54, 2.33, 21.12], [-4.19, 4.74, 22.51], [-6.43, 5.18, 23.38], [-8.68, 0.79, 22.49], [-6.53, 1.56, 23.01], [-2.17, 3.1, 6.75], [-4.33, 3.73, 7.05], [-2.17, 5.21, 7.1], [-4.34, 5.89, 7.18], [-2.17, 2.38, 8.65], [-13.01, 5.84, 9.19], [-4.34, 3.43, 9.81], [-2.17, 0.56, 10.33], [-2.17, 4.19, 10.96], [-4.34, 1.6, 11.5], [-2.17, 4.11, 12.98], [-4.34, 4.8, 13.12], [-2.17, 0.24, 13.13], [-0.0, 0.89, 13.42], [-4.34, 3.79, 16.3], [-2.17, 4.43, 16.59], [-4.34, 5.92, 16.6], [-2.17, 0.56, 16.74], [-0.0, 3.08, 18.22], [-2.17, 0.49, 18.79], [-2.17, 4.12, 19.32], [-4.35, 1.24, 19.9], [-4.48, 4.86, 20.53], [-2.17, 2.48, 21.21], [-0.15, 4.74, 22.5], [-2.17, 5.59, 22.3], [-4.38, 0.88, 22.64], [-2.17, 1.57, 23.02], [-10.84, 3.1, 6.75], [-13.01, 3.73, 7.05], [-10.84, 5.21, 7.1], [-0.0, 5.89, 7.18], [-10.84, 2.38, 8.65], [-8.67, 5.84, 9.19], [-13.01, 3.43, 9.81], [-10.84, 0.56, 10.33], [-10.84, 4.19, 10.96], [-13.01, 1.6, 11.5], [-10.84, 4.11, 12.98], [-13.01, 4.8, 13.12], [-10.84, 0.24, 13.13], [-8.67, 0.89, 13.42], [-13.01, 3.79, 16.3], [-10.84, 4.43, 16.59], [-13.01, 5.92, 16.6], [-10.84, 0.56, 16.74], [-8.67, 3.08, 18.22], [-10.85, 0.49, 18.77], [-10.83, 4.08, 19.28], [-13.0, 1.24, 19.9], [-12.87, 4.86, 20.53], [-10.82, 2.34, 21.12], [-8.68, 4.67, 22.47], [-10.93, 5.18, 23.39], [-12.97, 0.88, 22.64], [-10.83, 1.56, 23.01], [-2.18, 0.47, 39.33], [-4.28, 5.0, 38.36], [-0.08, 5.0, 38.37], [-11.75, 0.47, 37.76], [-5.62, 0.47, 37.76], [-6.66, 5.0, 36.67], [-10.71, 5.0, 36.67], [-2.18, 4.99, 36.69], [-4.29, 3.49, 35.78], [-0.06, 3.49, 35.78], [-8.69, 3.49, 35.71], [-11.88, 4.99, 34.83], [-5.49, 5.0, 34.83], [-6.64, 0.47, 33.87], [-10.72, 0.47, 33.87], [-2.18, 0.47, 34.04], [-4.24, 5.01, 33.0], [-0.12, 4.98, 33.0], [-8.69, 5.0, 32.93], [-11.94, 0.47, 32.05], [-5.43, 0.47, 32.05], [-6.62, 4.98, 31.11], [-10.75, 5.01, 31.11], [-2.18, 5.0, 31.18], [-4.21, 3.48, 30.24], [-0.14, 3.49, 30.24], [-8.68, 3.4, 30.19], [-12.02, 5.0, 29.27], [-5.35, 5.0, 29.27], [-6.54, 0.47, 28.3], [-10.82, 0.47, 28.3], [-2.18, 0.47, 28.4], [-4.19, 5.0, 27.42], [-0.17, 5.0, 27.42], [-8.68, 4.97, 28.15], [-12.16, 3.5, 26.33], [-5.2, 3.5, 26.33], [-6.35, 5.0, 25.38], [-11.0, 5.0, 25.39], [-8.68, 3.66, 25.55], [-2.18, 3.49, 39.33], [-4.28, 1.98, 38.36], [-0.08, 1.98, 38.37], [-11.75, 3.49, 37.76], [-5.62, 3.49, 37.76], [-6.66, 1.98, 36.67], [-10.71, 1.98, 36.67], [-2.18, 1.97, 36.69], [-4.29, 0.47, 35.78], [-0.06, 0.47, 35.78], [-8.69, 0.48, 35.71], [-11.88, 1.98, 34.83], [-5.49, 1.98, 34.83], [-6.64, 3.49, 33.87], [-10.72, 3.48, 33.87], [-2.18, 3.49, 34.04], [-4.24, 1.99, 33.0], [-0.12, 1.96, 33.0], [-8.69, 1.98, 32.93], [-11.94, 3.49, 32.05], [-5.43, 3.49, 32.05], [-6.62, 1.96, 31.11], [-10.75, 2.0, 31.11], [-2.18, 1.98, 31.18], [-4.22, 0.47, 30.24], [-0.14, 0.47, 30.24], [-8.68, 0.55, 30.18], [-12.0, 1.98, 29.27], [-5.37, 1.97, 29.27], [-6.52, 3.49, 28.31], [-10.84, 3.49, 28.32], [-2.18, 3.5, 28.4], [-4.17, 1.98, 27.42], [-0.18, 1.98, 27.42], [-8.68, 2.01, 27.66], [-12.15, 0.47, 26.35], [-5.21, 0.46, 26.34], [-6.61, 2.0, 25.85], [-10.75, 2.0, 25.85], [-8.68, 0.25, 25.71]], "relaxed_positions_A": [[-6.51, 3.1, 6.75], [-8.67, 3.73, 7.05], [-6.5, 5.21, 7.1], [-8.68, 5.89, 7.18], [-6.5, 2.38, 8.65], [-4.34, 5.84, 9.19], [-8.67, 3.43, 9.81], [-6.5, 0.56, 10.33], [-6.51, 4.19, 10.96], [-8.67, 1.6, 11.5], [-6.51, 4.11, 12.98], [-8.67, 4.8, 13.12], [-6.51, 0.24, 13.13], [-4.34, 0.89, 13.42], [-8.67, 3.79, 16.3], [-6.51, 4.43, 16.59], [-8.67, 5.92, 16.6], [-6.51, 0.56, 16.74], [-4.34, 3.08, 18.22], [-6.48, 0.58, 18.77], [-6.56, 4.15, 19.31], [-8.67, 1.28, 19.94], [-8.68, 5.02, 20.4], [-7.1, 2.83, 21.39], [-4.16, 4.54, 22.44], [-6.07, 4.93, 23.75], [-8.67, 0.46, 23.07], [-6.52, 1.22, 22.95], [-2.17, 3.1, 6.75], [-4.33, 3.73, 7.05], [-2.17, 5.21, 7.1], [-4.34, 5.89, 7.18], [-2.17, 2.38, 8.65], [-13.01, 5.84, 9.19], [-4.34, 3.43, 9.81], [-2.17, 0.56, 10.33], [-2.17, 4.19, 10.96], [-4.34, 1.6, 11.5], [-2.17, 4.11, 12.98], [-4.34, 4.8, 13.12], [-2.17, 0.24, 13.13], [0.0, 0.89, 13.42], [-4.34, 3.79, 16.3], [-2.17, 4.43, 16.59], [-4.34, 5.92, 16.6], [-2.17, 0.56, 16.74], [0.0, 3.08, 18.22], [-2.17, 0.47, 18.76], [-2.17, 4.09, 19.38], [-4.27, 1.16, 19.93], [-4.47, 4.76, 20.45], [-2.17, 2.34, 21.15], [-0.17, 4.54, 22.44], [-2.17, 5.35, 22.15], [-4.23, 0.69, 22.55], [-2.17, 1.36, 22.97], [-10.84, 3.1, 6.75], [-13.01, 3.73, 7.05], [-10.84, 5.21, 7.1], [-0.0, 5.89, 7.18], [-10.84, 2.38, 8.65], [-8.67, 5.84, 9.19], [-13.01, 3.43, 9.81], [-10.84, 0.56, 10.33], [-10.84, 4.19, 10.96], [-13.01, 1.6, 11.5], [-10.84, 4.11, 12.98], [-13.01, 4.8, 13.12], [-10.84, 0.24, 13.13], [-8.67, 0.89, 13.42], [-13.01, 3.79, 16.3], [-10.84, 4.43, 16.59], [-13.01, 5.92, 16.6], [-10.84, 0.56, 16.74], [-8.67, 3.08, 18.22], [-10.87, 0.58, 18.77], [-10.79, 4.15, 19.31], [-13.08, 1.16, 19.93], [-12.87, 4.77, 20.45], [-10.25, 2.83, 21.39], [-8.68, 4.09, 22.22], [-11.28, 4.93, 23.75], [-13.11, 0.69, 22.55], [-10.82, 1.22, 22.95], [-2.17, 0.4, 39.58], [-4.27, 4.93, 38.62], [-0.06, 4.92, 38.62], [-11.73, 0.4, 38.01], [-5.61, 0.4, 38.01], [-6.64, 4.92, 36.93], [-10.7, 4.92, 36.93], [-2.16, 4.92, 36.94], [-4.28, 3.41, 36.04], [-0.05, 3.41, 36.04], [-8.68, 3.42, 35.97], [-11.87, 4.92, 35.08], [-5.48, 4.92, 35.08], [-6.63, 0.4, 34.13], [-10.71, 0.39, 34.12], [-2.17, 0.4, 34.29], [-4.23, 4.94, 33.25], [-0.1, 4.9, 33.25], [-8.67, 4.92, 33.18], [-11.92, 0.39, 32.31], [-5.42, 0.39, 32.31], [-6.61, 4.9, 31.36], [-10.73, 4.94, 31.36], [-2.17, 4.92, 31.43], [-4.21, 3.41, 30.48], [-0.12, 3.41, 30.48], [-8.67, 3.41, 30.34], [-11.96, 4.92, 29.51], [-5.38, 4.91, 29.51], [-6.58, 0.39, 28.57], [-10.76, 0.39, 28.57], [-2.17, 0.38, 28.63], [-4.19, 4.91, 27.69], [-0.15, 4.91, 27.69], [-8.67, 4.98, 27.53], [-12.09, 3.4, 26.65], [-5.25, 3.4, 26.65], [-6.34, 4.91, 25.59], [-11.0, 4.91, 25.59], [-8.67, 3.43, 25.3], [-2.17, 3.42, 39.58], [-4.27, 1.91, 38.62], [-0.06, 1.91, 38.62], [-11.73, 3.41, 38.01], [-5.61, 3.42, 38.01], [-6.64, 1.91, 36.93], [-10.7, 1.9, 36.93], [-2.16, 1.9, 36.94], [-4.28, 0.4, 36.04], [-0.05, 0.39, 36.04], [-8.68, 0.4, 35.97], [-11.87, 1.9, 35.08], [-5.48, 1.9, 35.08], [-6.63, 3.42, 34.13], [-10.71, 3.41, 34.12], [-2.17, 3.41, 34.29], [-4.23, 1.92, 33.25], [-0.1, 1.89, 33.25], [-8.67, 1.91, 33.18], [-11.92, 3.41, 32.31], [-5.42, 3.41, 32.31], [-6.61, 1.89, 31.36], [-10.73, 1.92, 31.36], [-2.17, 1.9, 31.43], [-4.21, 0.39, 30.48], [-0.12, 0.4, 30.48], [-8.67, 0.4, 30.36], [-11.95, 1.91, 29.5], [-5.4, 1.9, 29.5], [-6.59, 3.42, 28.55], [-10.75, 3.43, 28.55], [-2.17, 3.41, 28.63], [-4.17, 1.9, 27.69], [-0.16, 1.9, 27.69], [-8.67, 1.88, 27.7], [-12.09, 0.38, 26.66], [-5.25, 0.38, 26.66], [-6.56, 1.88, 25.99], [-10.78, 1.88, 25.99], [-8.67, 0.33, 25.04]], "largest_force_eV_per_A": 0.072}, "notes_on_the_results": {"warnings": ["The interface has rearranged, moving an atom of O in SrBi₂O₄ by 1.3 Å. The work includes that, and another search could end elsewhere."]}, "run_times": ["structure search with the learned potential PET-MAD and D3 (164 atoms): 372 s on 16 vCPUs (Intel Xeon).", "r²SCAN+rVV10 potentials and edges of a bulk crystal in our DFT code (14 atoms): 9 s on 16 vCPUs (AMD EPYC).", "HSE06 band edges of a bulk crystal in our DFT code (14 atoms): 13 s on 16 vCPUs (AMD EPYC).", "r²SCAN+rVV10 relaxation of a slab in our DFT code, 4 runs (80 to 164 atoms): 124 to 2,644 s each on 16 vCPUs (AMD EPYC, Intel Xeon).", "r²SCAN+rVV10 single point of a slab in our DFT code (164 atoms): 319 s on 60 vCPUs (AMD EPYC).", "r²SCAN+rVV10 single point of a slab in our DFT code, 2 runs (80 to 84 atoms): 73 to 136 s each on 16 vCPUs (AMD EPYC)."]}